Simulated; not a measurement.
{"material": "P6₃/mmc MoTe₂(0001) on Pnnm OsP₂(010)", "family": "junctions of semiconductors and insulators", "design": {"substrate": "OsP2", "film": "MoTe2", "fit": 1}, "method": "One abrupt interface between two stoichiometric slabs in vacuum, at 0 K, with the film strained to the substrate. Indices are on the axes of each space group's standard setting. Each crystal was relaxed beforehand in r²SCAN+rVV10 in VASP. The learned potential PET-MAD ranked its faces and endings, and with D3 chose the arrangement, and but for magnetic metals and some other magnets set the film's thinning and inner displacements and each slab's far face, which DFT holds as they are. r²SCAN+rVV10 in our DFT code (PAW, 480 eV, dipole correction) relaxed up to 6 Å on each side of the interface, and the same atoms of each slab alone, for up to three pairs of endings. The values are those of the pair with the highest work of separation less the cost of its two cuts, which is the potential's less what the bare slabs gain in DFT. Band edges are those of the unstrained bulk crystals in HSE06, plus any spin–orbit shift from r²SCAN in VASP, lined up by the atoms' potentials in each slab's middle, and followed to the interface along any field there.", "check_against_measurements": {"summary": "The valence offsets were compared with published measurements on 103 pairs, whatever face was measured, and the conduction offsets on 40, many of them derived from measured gaps. They were 0.91 and 0.93 eV off (root mean square). Half of the valence offsets were within 0.38 eV, but 19 missed by over 1 eV, and the worst by 3.9 eV. Sorted afterwards, those with a face that is said to be made neutral by a partly filled plane, or with a warning of a field, did no better than predicting no change, and those with a gap of over 6 eV were about 1.2 eV off. The work and the dipole are unchecked. About a fifth of the library was added after this comparison: most of its magnets, ordered alloys and semimetals, every crystal of over 24 atoms, and those with Pr, Nd or a noble gas.", "properties": {"valence offset": {"bar": "missed, with a mean error in a change of 0.92 eV, against a bar of 0.35 and 1.76 for predicting no change", "least_change_taken_as_resolved": "0.95 eV"}, "conduction offset": {"bar": "missed, with a mean error in a change of 0.70 eV, against a bar of 0.35 and 1.42 for predicting no change", "least_change_taken_as_resolved": "0.95 eV"}}}, "warnings": ["Nothing tests how far the two crystals would react in time, or whether this interface could be grown. Other faces, endings or oxygen contents can give very different values."], "substrate": {"formula": "OsP2", "space_group": "Pnnm", "lattice_lengths_A": [5.088, 5.895, 2.931], "face": "(010)", "cells_in_the_ending": 1, "outer_planes_before_relaxing": "P, Os at 0.7 Å, P at 1.5 Å, P at 2.9 Å", "on_the_relaxed_bare_face": "each element's outermost atom lies at a depth of 0.0 Å for P and 0.9 Å for Os", "hse06_gap_eV": 1.38, "r2scan_rvv10_gap_without_spin_orbit_coupling_eV": 0.92, "spin_orbit_coupling_included": true, "bare_ionisation_energy_eV": 6.28, "bare_electron_affinity_eV": 4.9}, "film": {"formula": "MoTe2", "space_group": "P6_3/mmc", "lattice_lengths_A": [3.546, 3.546, 14.239], "face": "(0001)", "cells_in_the_ending": 1, "outer_planes_before_relaxing": "Te, Mo at 1.8 Å", "on_the_relaxed_bare_face": "each element's outermost atom lies at a depth of 0.0 Å for Te and 1.9 Å for Mo", "note": "The lattice lengths are the unstrained crystal's, and the bare levels the strained film's.", "hse06_gap_eV": 1.21, "r2scan_rvv10_gap_without_spin_orbit_coupling_eV": 0.9, "spin_orbit_coupling_included": true, "bare_ionisation_energy_eV": 4.96, "bare_electron_affinity_eV": 3.75}, "fit": "3 cells of MoTe₂(0001) on 2 of OsP₂(010), with [01-10] along [001], in 29.8 Å² and 84 atoms; the film is strained by −4.3% and −4.5% in the plane and +3.7% along its normal", "values": {"valence_offset_eV": 0.67, "conduction_offset_eV": 0.5, "work_of_separation_J_per_m2": 0.53, "shortest_distance_across_A": 3.05, "interface_dipole_eV": -0.65, "alignment": "staggered (type II), with the lower conduction edge in OsP₂ and the higher valence edge in MoTe₂"}, "standard_errors": {}, "definitions": {"valence_offset_eV": "The film's valence edge less the substrate's.", "conduction_offset_eV": "The film's conduction edge less the substrate's.", "work_of_separation_J_per_m2": "The energy to part the interface into two relaxed slabs, with the film still strained.", "shortest_distance_across_A": "The shortest distance between an atom of the substrate and one of the film.", "interface_dipole_eV": "How far joining raises the film's levels against the substrate's, from where a common vacuum level puts them."}, "search": ["the learned potential PET-MAD, with D3's dispersion, relaxed 32 placings, and has a work of separation of 0.76 J/m² for this one", "OsP₂ ends, before relaxing and in one cell of its face, in P, Os at 0.7 Å, P at 1.5 Å, P at 2.9 Å", "MoTe₂ ends, before relaxing and in one cell of its face, in Te, Mo at 1.8 Å"], "other_endings": [], "bonding": "shortest distance across 3.05 Å (Te–Os, the film's atom first); contacts within 1.17 times their covalent radii and 0.7 Å of both atoms' shortest: Te–Os 3.4 per nm² at 3.05 Å", "structure": {"cell_A": [[-5.862, 0.0, 0.0], [-2.931, -5.088, 0.0], [0.0, 0.0, 64.0]], "symbols": "P Os P P Os P P Os P P Os P P Os P P Os P P Os P P Os P P Os P P Os P P Os P P Os P P Os P P Os P P Os P P Os P Te Mo Te Te Mo Te Te Mo Te Te Mo Te Te Mo Te Te Mo Te Te Mo Te Te Mo Te Te Mo Te Te Mo Te Te Mo Te Te Mo Te", "substrate_atoms": 48, "positions_from_the_learned_potential_A": [[-5.86, -0.82, 7.03], [-4.4, -2.48, 7.89], [-5.86, -4.21, 8.52], [-4.4, -1.72, 9.98], [-5.86, -5.08, 10.74], [-4.39, -3.39, 11.47], [-5.86, -0.83, 12.92], [-4.4, -2.54, 13.67], [-5.86, -4.26, 14.42], [-4.4, -1.72, 15.87], [-2.93, 0.0, 16.62], [-4.4, -3.37, 17.37], [-5.86, -0.83, 18.82], [-4.4, -2.54, 19.56], [-5.86, -4.26, 20.31], [-4.4, -1.72, 21.76], [-2.93, 0.0, 22.51], [-4.4, -3.37, 23.26], [-5.86, -0.82, 24.73], [-4.41, -2.54, 25.46], [-5.86, -4.28, 26.2], [-4.43, -1.68, 27.64], [-2.94, -0.0, 28.33], [-4.46, -3.35, 29.07], [-2.93, -0.82, 7.03], [-1.47, -2.48, 7.89], [-2.93, -4.21, 8.52], [-1.46, -1.72, 9.98], [-2.93, -5.08, 10.74], [-7.33, -3.39, 11.47], [-2.93, -0.83, 12.92], [-1.47, -2.54, 13.67], [-2.93, -4.26, 14.42], [-1.47, -1.72, 15.87], [0.0, 0.0, 16.62], [-7.33, -3.37, 17.37], [-2.93, -0.83, 18.82], [-1.47, -2.54, 19.56], [-2.93, -4.26, 20.31], [-1.47, -1.72, 21.76], [0.0, 0.0, 22.51], [-7.33, -3.37, 23.26], [-2.93, -0.84, 24.71], [-7.32, -2.54, 25.45], [-2.93, -4.24, 26.23], [-1.44, -1.66, 27.62], [-2.93, -5.0, 28.42], [-7.26, -3.34, 29.03], [-4.92, -5.02, 56.97], [-5.9, -3.32, 55.12], [-4.92, -5.02, 53.27], [-5.9, -3.33, 49.71], [-4.93, -5.02, 47.85], [-5.9, -3.33, 46.0], [-4.93, -5.02, 42.32], [-5.9, -3.33, 40.46], [-4.93, -5.02, 38.61], [-5.92, -3.32, 34.8], [-1.89, -0.15, 33.17], [-5.91, -3.3, 31.68], [-1.99, -3.32, 56.97], [-2.97, -1.63, 55.12], [-1.99, -3.32, 53.27], [-2.97, -1.63, 49.71], [-2.0, -3.33, 47.85], [-2.97, -1.63, 46.0], [-2.0, -3.33, 42.32], [-2.97, -1.63, 40.46], [-2.0, -3.33, 38.61], [-2.96, -1.62, 35.13], [-2.28, -3.3, 33.14], [-2.99, -1.55, 31.12], [-4.92, -1.63, 56.97], [-2.97, -5.02, 55.12], [-4.92, -1.63, 53.27], [-2.97, -5.02, 49.71], [-4.93, -1.63, 47.85], [-2.97, -5.03, 46.0], [-4.93, -1.63, 42.32], [-2.97, -5.02, 40.46], [-4.93, -1.63, 38.61], [-2.97, -5.0, 35.09], [-4.77, -1.41, 33.18], [-2.97, -5.08, 31.23]], "relaxed_positions_A": [[-5.86, -0.82, 7.03], [-4.4, -2.48, 7.89], [-5.86, -4.21, 8.52], [-4.4, -1.72, 9.98], [-5.86, -5.08, 10.74], [-4.39, -3.39, 11.47], [-5.86, -0.83, 12.92], [-4.4, -2.54, 13.67], [-5.86, -4.26, 14.42], [-4.4, -1.72, 15.87], [-2.93, 0.0, 16.62], [-4.4, -3.37, 17.37], [-5.86, -0.83, 18.82], [-4.4, -2.54, 19.56], [-5.86, -4.26, 20.31], [-4.4, -1.72, 21.76], [-2.93, 0.0, 22.51], [-4.4, -3.37, 23.26], [-5.86, -0.82, 24.72], [-4.4, -2.54, 25.46], [-5.86, -4.27, 26.21], [-4.43, -1.68, 27.66], [-2.93, -0.0, 28.29], [-4.46, -3.34, 29.13], [-2.93, -0.82, 7.03], [-1.47, -2.48, 7.89], [-2.93, -4.21, 8.52], [-1.46, -1.72, 9.98], [-2.93, -5.08, 10.74], [-7.33, -3.39, 11.47], [-2.93, -0.83, 12.92], [-1.47, -2.54, 13.67], [-2.93, -4.26, 14.42], [-1.47, -1.72, 15.87], [0.0, 0.0, 16.62], [-7.33, -3.37, 17.37], [-2.93, -0.83, 18.82], [-1.47, -2.54, 19.56], [-2.93, -4.26, 20.31], [-1.47, -1.72, 21.76], [0.0, 0.0, 22.51], [-7.33, -3.37, 23.26], [-2.93, -0.84, 24.7], [-7.32, -2.54, 25.45], [-2.93, -4.24, 26.24], [-1.43, -1.68, 27.64], [-2.93, -4.96, 28.37], [-7.27, -3.32, 29.13], [-4.9, -5.19, 57.23], [-5.88, -3.49, 55.38], [-4.9, -5.18, 53.53], [-5.88, -3.49, 49.97], [-4.91, -5.19, 48.11], [-5.88, -3.5, 46.26], [-4.9, -5.19, 42.58], [-5.88, -3.49, 40.73], [-4.9, -5.19, 38.87], [-5.89, -3.57, 35.02], [-1.83, -0.43, 33.42], [-5.88, -3.59, 31.9], [-1.97, -3.49, 57.23], [-2.95, -1.79, 55.38], [-1.97, -3.49, 53.53], [-2.95, -1.8, 49.97], [-1.98, -3.5, 48.11], [-2.95, -1.8, 46.26], [-1.97, -3.49, 42.58], [-2.95, -1.8, 40.73], [-1.97, -3.49, 38.87], [-2.96, -1.89, 35.37], [-2.27, -3.57, 33.37], [-2.95, -1.82, 31.38], [-4.9, -1.79, 57.23], [-2.95, -5.18, 55.38], [-4.9, -1.79, 53.53], [-2.95, -5.19, 49.97], [-4.91, -1.8, 48.11], [-2.95, -5.19, 46.26], [-4.9, -1.8, 42.58], [-2.95, -5.19, 40.73], [-4.9, -1.8, 38.87], [-2.94, -5.26, 35.37], [-4.76, -1.64, 33.4], [-2.95, -5.31, 31.41]], "largest_force_eV_per_A": 0.073}, "notes_on_the_results": {"warnings": ["In the slab of MoTe₂, the elements' potentials have shifted from the bulk's by amounts that differ by 0.25 eV, and their mean places its edges."]}, "run_times": ["structure search with the learned potential PET-MAD and D3 (84 atoms): 138 s on 16 vCPUs (AMD EPYC).", "r²SCAN+rVV10 potentials and edges of a bulk crystal in our DFT code, 2 runs (6 atoms): 4 to 11 s each on 16 vCPUs (AMD EPYC).", "HSE06 band edges of a bulk crystal in our DFT code, 2 runs (6 atoms): 7 to 31 s each on 16 vCPUs (AMD EPYC, Intel Xeon).", "r²SCAN+rVV10 relaxation of a slab in our DFT code, 3 runs (36 to 84 atoms): 35 to 895 s each on 16 vCPUs (Intel Xeon).", "r²SCAN+rVV10 single point of a slab in our DFT code, 3 runs (36 to 84 atoms): 29 to 125 s each on 16 vCPUs (Intel Xeon)."]}